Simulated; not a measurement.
{"formula": "EuMnH5", "space_group": "Pnma", "property": "plasma frequency and Fermi velocity", "method": {"name": "r²SCAN", "program": "The DFT code and BoltzTraP2 26.3.1", "known_error": "In our tests on 28 metals, its plasma frequencies missed the measured ones by 13% in the median and were mostly too high, most of all in the magnets Fe and FeSn, at 1.7 and 2.6 times the measured."}, "notes": ["BoltzTraP2 interpolated the bands from 392 irreducible k-points. The sums over the Fermi surface are at 300 K, without spin–orbit coupling. The plasma frequency is Drude's, unscreened. All electrons are taken to have one mean free path λ, which isn't calculated. Correlations that make electrons heavier are left out.", "r²SCAN puts europium's filled 4f states too high, so the real crystal may be a semiconductor, with no Fermi surface.", "These are the figures of the magnetic order that is given, and can change much with that order.", "The remaining notes are on the crystal's structure and ground state.", "r²SCAN can make the volume of a compound of divalent Eu 5% too small.", "r²SCAN can give a metal moments that are too large, or that the real one lacks, and can choose the wrong order."], "caution": "Some of these results are doubtful; see the notes after them.", "structure": {"cell": {"a": 4.344, "b": 4.81, "c": 11.607}, "sites": [["Eu", "4c", 0.238, 0.25, 0.1015], ["Mn", "4c", 0.2083, 0.25, 0.8222], ["H", "4c", 0.4273, 0.25, 0.5891], ["H", "8d", 0.0101, 0.5329, 0.2534], ["H", "8d", 0.2028, 0.5097, 0.4175]], "relaxed_in": "r²SCAN", "starting_structure": "a guess, made by putting other elements into another crystal's structure, and relaxing or resizing it with learned potentials"}, "values": {"plasma_frequency_eV": 0.65, "rms_fermi_velocity_1e5_m_per_s": 1.4, "resistivity_times_mean_free_path_1e-16_ohm_m2": 247, "lowest_plasma_frequency_eV": 0.56, "highest_plasma_frequency_eV": 0.76, "resistivity_times_mean_free_path_along_best_axis_1e-16_ohm_m2": 204, "resistivity_times_mean_free_path_along_worst_axis_1e-16_ohm_m2": 406, "spin_polarisation_of_current_percent": -60}, "ground_state": {"method": "r²SCAN", "program": "dft", "energy_above_hull_meV_per_atom": 0, "magnetic_order": "ferrimagnetic", "kind_of_order_is_decided_in_this_method": false}, "notes_on_the_results": {"notes": ["The plasma frequency is 0.76 eV along b, 0.61 along a and 0.56 along c, with a root mean square of 0.65.", "The resistivity times λ is 204 × 10⁻¹⁶ Ω m² along b, 208 along a and 406 along c, with a harmonic mean of 247.", "The mean plasma frequency is 0.29 eV for the majority spin and 0.58 eV for the minority spin, which add in squares. In these sums the two spins have 0.07 and 0.01 states per eV and atom, with root-mean-square velocities of 0.65 and 4.29 × 10⁵ m/s. With one relaxation time, the current's spin polarisation is 60%, in favour of the minority spin.", "In this method it has few carriers, whose number rests on a slight overlap of the bands, so these figures are only rough.", "The remaining notes are on the crystal's structure and ground state.", "The magnetic order is undecided, since the lowest states are too close to rank with confidence.", "r²SCAN puts europium's filled 4f states too high, which often closes a gap, and then makes its magnetic order unreliable. In that functional the crystal's electrons nearly fill whole bands, so the real one may well be a semiconductor."]}, "run_times": {"this_property": ["r²SCAN single point with band energies, 5 runs (28 atoms, 336 k-points, spin-polarised): from 29 s (bands at 392 k-points) to 60 s (bands at 320 k-points) on 16 vCPUs, summing to 3.7 min.", "BoltzTraP2, band interpolation and Boltzmann transport, 3 runs (28 atoms, 38 bands): from 7 s (64 irreducible k-points) to 18 s (392 irreducible k-points) on 4 vCPUs (AMD EPYC), summing to 33 s.", "Together these used 61 vCPU-minutes."]}}